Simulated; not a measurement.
{"formula": "PtTi3Se6", "space_group": "R-3", "property": "Bader charges", "method": {"name": "r²SCAN, with Bader's analysis of the density", "program": "our DFT code", "known_error": "In our tests on over 100 crystals, our DFT code's and VASP's mean charges of an element differed by 0.01 e in the median, and by about 0.3 e at most, in perchlorates, where our DFT code's match a calculation with all the electrons."}, "notes": ["A Bader charge is not an oxidation state: in a salt it's usually smaller, and in an alloy it also counts how the atoms share the space.", "Our own script averages the atoms' charges, and gives any maximum of the density on a bond between two like atoms of a non-metal or metalloid to those atoms.", "Electrons between the atoms, as in an electride, count as an atom's unless the density has a maximum there.", "The values leave out spin–orbit coupling."], "values": {"mean_charges_e": {"Pt": 0.05, "Ti": 1.63, "Se": -0.82}, "mean_basin_volumes_Å3": {"Pt": 18.8, "Ti": 9.8, "Se": 25.9}}, "structure": {"cell": {"a": 6.205, "c": 18.334}, "sites": [["Pt", "3a", 0, 0, 0], ["Ti", "3b", 0, 0, 0.5], ["Ti", "6c", 0, 0, 0.1659], ["Se", "18f", 0, 0.3397, 0.9167]], "relaxed_in": "r²SCAN", "starting_structure": "a guess, made by putting other elements into a known structure and scaling its cell"}, "ground_state": {"method": "r²SCAN", "program": "our DFT code", "energy_above_hull_meV_per_atom": 94, "magnetic_order": "none"}, "run_times": {"this_property": ["Our DFT code, r²SCAN single point with Bader charges (10 atoms, 448 k-points): 11 s on 16 vCPUs (AMD EPYC)."]}}